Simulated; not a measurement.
{"formula": "KAtBr4", "space_group": "I4/mcm", "property": "effective masses", "method": {"name": "r²SCAN+rVV10 without spin–orbit coupling or phonons, as the bare bands' conductivity masses, averaged over each edge's carriers at 300 K", "program": "The DFT code and BoltzTraP2 26.3.1"}, "notes": ["A carrier's mass is the harmonic mean over directions.", "The distance to the next band is the least at one k-point, among the states within 0.1 eV of the edge.", "Spin–orbit coupling on its heavy atoms can change the masses markedly.", "Coordinates of k are in the reciprocal axes of the conventional cell.", "The remaining notes are on the crystal's structure and ground state.", "Nearly all the compounds of At from which the hull is built are copies of like elements' compounds, so a missing competing phase is likelier than usual.", "Spin–orbit coupling, left out unless a result names it, is strong in At. In our r²SCAN tests it raised four astatides' formation energies by 0.2 eV per At atom, lowered KAtF₄'s by as much, and narrowed the astatides' gaps by up to 0.9 eV.", "The gap of a halide in r²SCAN+rVV10 is typically 25 to 35% too narrow, by our tests."], "caution": "Some of these results are doubtful; see the notes after them.", "values": {"electron_mass_mₑ": 0.64, "electron_masses_by_direction_mₑ": {"in the ab plane": 1.1, "along c": 0.35}, "electron_density_of_states_mass_mₑ": 2.0, "effective_density_of_conduction_states_at_300_K_per_cm3": 7.3e+19, "conduction_bottom_at": "zone-boundary point k = (0.5, 0.5, 0)", "distance_to_the_next_conduction_band_eV": 0.0, "hole_mass_mₑ": 11, "hole_masses_by_direction_mₑ": {"in the ab plane": 14, "along c": 8.0}, "hole_density_of_states_mass_mₑ": 17, "effective_density_of_valence_states_at_300_K_per_cm3": 1.7e+21, "valence_top_at": "near k = (0.14, 0.14, 1)", "distance_to_the_next_valence_band_eV": 0.0}, "structure": {"cell": {"a": 7.898, "c": 14.102}, "sites": [["K", "4a", 0, 0, 0.25], ["At", "4d", 0, 0.5, 0], ["Br", "16l", 0.1763, 0.6763, 0.1362]], "relaxed_in": "r²SCAN+rVV10", "starting_structure": "a guess, made by putting other elements into another crystal's structure, with its cell estimated from like compounds, by learned potentials and a fit to DFT's volumes"}, "ground_state": {"method": "r²SCAN+rVV10", "program": "dft", "energy_above_hull_meV_per_atom": 0, "magnetic_order": "none"}, "notes_on_the_results": {"on_the_method": {"known_error": "We have no test on bands as narrow as its holes', whose masses depend strongly on the functional, and whose real carriers often hop as small polarons."}}, "run_times": {"this_property": ["r²SCAN+rVV10 single point with band energies, 2 runs (12 atoms, 3×3×3 k-mesh): 35 s (bands at 1 k-point) and 52 s (bands at 20 k-points) on 4 vCPUs (Intel Xeon).", "r²SCAN+rVV10 single point with band energies, 5 runs (12 atoms, 3×3×3 k-mesh): from 29 s (bands at 128 k-points) to 74 s (bands at 320 k-points) on 16 vCPUs (Intel Xeon), summing to 4.5 min.", "BoltzTraP2, band interpolation and Boltzmann transport (12 atoms, 9 bands, 643 irreducible k-points): 20 s on 4 vCPUs (AMD EPYC).", "Together these used 79 vCPU-minutes."]}}